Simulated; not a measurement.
{"property": "migration barrier, by several methods", "host": "YOF", "host_structure": "rhombohedral", "defect": "vacancy of O", "charge": 2, "unpaired_electrons": 0, "definition": "One hop of an atom of O into the fully charged vacancy, over the shortest distance between two sites of that element (in r²SCAN's perfect crystal, 2.78 Å), counted from the lower of its two ends. It had one elastic band, and no other path or form was sought, so it needn't be the barrier to long-range diffusion. That charge needn't be the stable one. This hop runs at 52° to the c axis, which lies along z.", "in_every_method": "The structures are r²SCAN's, in fixed supercells on the host's r²SCAN lattice, and the other methods' values are at those. A method shares the doubts of those that it builds on. There is no zero-point, thermal or spin–orbit term, and the two functionals have no added dispersion term. The supercells have no spin polarisation. A charged cell has a uniform background, and no correction, which would nearly cancel in a barrier.", "check_against_measurements": "The measured barriers were in cubic halides, LiH, MgO and SrTiO₃, and all but one were under 1 eV, so they say little of other oxides, nitrides or higher charges, whose errors may be several times as large.", "methods": [{"method": "r²SCAN", "program": "dft", "how": "Plane-wave PAW DFT at 520 eV, in 288 sites. The structures were relaxed with Γ alone, and the value is from single points with one mean-value k-point.", "known_error": "It missed 18 measured barriers of vacancies in simple salts and oxides by 0.10 eV on average (at worst 0.34 too low).", "barrier_eV": 0.83, "energies_of_the_band's_images_as_relaxed_eV": [0.0, 0.12, 0.61, 0.82, 0.61, 0.12, 0.0]}, {"method": "HSE06", "program": "dft", "how": "r²SCAN's value, plus the change from r²SCAN to HSE06 in self-consistent single points, in 96 sites at 520 eV with 2×2×2 k-points.", "known_error": "It missed 18 measured barriers of vacancies in simple salts and oxides by 0.12 eV on average (at worst 0.38 too low).", "barrier_eV": 0.82}, {"method": "RPA+ on r²SCAN's orbitals", "program": "dft", "how": "r²SCAN's value, plus the change from r²SCAN to exact exchange with random-phase correlation and a local short-range correction, evaluated once on r²SCAN's orbitals. That is for the whole cell of 96 sites at 500 eV, without the cores' correlation, at the one k-point (½, ½, 0).", "known_error": "It missed 18 measured barriers of vacancies in simple salts and oxides by 0.09 eV on average (at worst 0.33 too low). Another k-point moved its change by up to 0.24 eV in a test with a small gap, and by 0.03 or less in four others.", "barrier_eV": 0.88, "each_run_with_its_scf": ["22.5 minutes on 32 vCPUs, with 22 GiB", "33.3 minutes on 32 vCPUs, with 22 GiB"]}, {"method": "RPA+ on HSE06's orbitals", "program": "dft", "how": "HSE06's value, plus the change from HSE06 to exact exchange with random-phase correlation and a local short-range correction, evaluated once on HSE06's orbitals. That is for the whole cell of 96 sites at 500 eV, without the cores' correlation, at the one k-point (½, ½, 0).", "known_error": "It missed 18 measured barriers of vacancies in simple salts and oxides by 0.09 eV on average (at worst 0.34 too low). Other k-points moved its change by up to 0.05 eV in five hops in Si and Ge.", "barrier_eV": 0.88, "each_run_with_its_scf": ["27.9 minutes on 32 vCPUs, with 29 GiB", "27.5 minutes on 32 vCPUs, with 29 GiB"]}, {"method": "CCSD(T) embedded in RPA+", "program": "dft", "how": "The value in RPA+ on HSE06's orbitals, plus the change when coupled cluster with singles, doubles and perturbative triples replaces it for 56 electrons on and around 1 O, 4 Y and 2 F, in the same cell and at the same k-point. It keeps about 8 to 11 virtual natural orbitals for each occupied one, with an MP2 correction for more. The rest of the crystal stays in RPA+.", "known_error": "It missed 18 measured barriers of vacancies in simple salts and oxides by 0.09 eV on average (at worst 0.34 too low). A larger region or more virtual orbitals moved it by up to 0.03 eV in five simple closed-shell hops.", "barrier_eV": 0.92, "each_run_with_its_scf_and_rpa": ["64.0 minutes on 32 vCPUs, with 37 GiB", "64.3 minutes on 32 vCPUs, with 37 GiB"]}], "warnings_in_those_runs": {"correlation_precision": "With these settings, the correlated method runs partly below double precision."}, "structures": {"about": "r²SCAN's places in the smaller cell, in Å, of the atoms near the change, at the minimum and then at the saddle, where like atoms are paired by nearness. A star marks CCSD(T)'s region.", "unit_cell_ang": [[-3.796, 0.0, 0.0], [1.898, -3.288, 0.0], [1.898, 1.096, 6.302]], "supercell_ang": [[-7.593, -4.384, -6.302], [0.0, 8.767, -6.302], [7.593, -4.384, -6.302]], "atoms": ["O* 0.00 0.00 0.00 → 0.85 0.46 0.73", "Y* -0.31 -0.18 2.22 → -0.25 -0.15 2.37", "Y* 1.79 1.03 -0.91 → 1.93 1.11 -0.90", "Y* -2.02 1.04 -0.66 → -2.13 1.13 -0.69", "Y* -0.11 -2.27 -0.66 → -0.08 -2.40 -0.69", "F* -0.09 2.12 -1.74 → -0.12 1.95 -1.67", "F* 1.79 -1.14 -1.74 → 1.63 -1.08 -1.68", "O -2.06 1.03 1.62 → -2.03 0.99 1.56", "O -0.14 -2.30 1.62 → -0.16 -2.26 1.56", "F -2.07 -1.19 -1.76 → -1.77 -1.02 -1.53", "F 1.79 -0.78 2.91 → 1.79 -0.99 3.15", "F 0.22 1.93 2.91 → 0.05 2.04 3.14", "O 3.57 0.00 0.00 → 3.71 -0.02 -0.10", "O 1.79 3.09 0.00 → 1.83 3.22 -0.09"]}, "run_times": ["r²SCAN relaxation of the crystal, in the DFT code (6 atoms): 10 s on 16 vCPUs (AMD EPYC).", "r²SCAN relaxation, in the DFT code, 4 runs (95 to 287 atoms): 21 to 80 s each on 16 vCPUs (AMD EPYC).", "r²SCAN elastic band, in the DFT code, 2 runs (95 to 287 atoms): 60 to 187 s each on 32 vCPUs (AMD EPYC).", "r²SCAN single point, in the DFT code, 4 runs (95 to 287 atoms): 26 to 89 s each on 16 vCPUs (AMD EPYC).", "HSE06 single point, in the DFT code, 2 runs (95 atoms): 139 to 151 s each on 16 vCPUs (AMD EPYC).", "RPA+ single point on r²SCAN's orbitals, in the DFT code, 2 runs (95 atoms): 1,352 to 2,001 s each on 32 vCPUs (AMD EPYC, Intel Xeon).", "RPA+ single point on HSE06's orbitals, in the DFT code, 2 runs (95 atoms): 1,653 to 1,673 s each on 32 vCPUs (AMD EPYC).", "CCSD(T) within RPA+ single point on HSE06's orbitals, in the DFT code, 2 runs (95 atoms): 3,842 to 3,859 s each on 32 vCPUs (AMD EPYC)."]}